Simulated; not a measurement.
{"formula": "Ra3CaPb2O6", "space_group": "P-3m1", "property": "effective masses", "method": {"name": "r²SCAN without spin–orbit coupling or phonons, as the bare bands' conductivity masses, averaged over each edge's carriers at 300 K", "program": "The DFT code and BoltzTraP2 26.3.1", "known_error": "In our tests against HSE06 with spin–orbit coupling, r²SCAN's mean masses were 8% off for the electrons of 12 semiconductors and 13% off for the holes of nine, which were mostly too light."}, "notes": ["A carrier's mass is the harmonic mean over directions.", "The distance to the next band is the least at one k-point, among the states within 0.1 eV of the edge.", "Coordinates of k are in the reciprocal axes of the conventional cell.", "The remaining notes are on the crystal's structure and ground state.", "Nearly all the compounds of Ra from which the hull is built are copies of like elements' compounds, so a missing competing phase is likelier than usual.", "The gap in r²SCAN is typically 20 to 30% too narrow, by our tests."], "caution": "Some of these results are doubtful; see the notes after them.", "values": {"electron_mass_mₑ": 0.62, "electron_masses_by_direction_mₑ": {"in the ab plane": 0.5, "along c": 1.2}, "electron_density_of_states_mass_mₑ": 1.0, "effective_density_of_conduction_states_at_300_K_per_cm3": 2.5e+19, "conduction_bottom_at": "K", "distance_to_the_next_conduction_band_eV": 1.74, "hole_mass_mₑ": 2.5, "hole_masses_by_direction_mₑ": {"in the ab plane": 2.1, "along c": 3.5}, "hole_density_of_states_mass_mₑ": 3.9, "effective_density_of_valence_states_at_300_K_per_cm3": 1.9e+20, "valence_top_at": "near k = (0, 0, 0.25)", "distance_to_the_next_valence_band_eV": 0.12}, "structure": {"cell": {"a": 6.288, "c": 7.229}, "sites": [["Ra", "1a", 0, 0, 0], ["Ra", "2d", "1/3", "2/3", 0.3831], ["Ca", "1b", 0, 0, 0.5], ["Pb", "2d", "1/3", "2/3", 0.8614], ["O", "6i", 0.1707, 0.8293, 0.6938]], "relaxed_in": "r²SCAN", "starting_structure": "a guess, made by putting other elements into another crystal's structure, with its cell estimated from like compounds, by learned potentials and a fit to DFT's volumes"}, "ground_state": {"method": "r²SCAN", "program": "dft", "energy_above_hull_meV_per_atom": 0, "magnetic_order": "none"}, "notes_on_the_results": {"notes": ["HSE06 puts the valence top at Γ, so the holes' masses may differ from these."]}, "run_times": {"this_property": ["r²SCAN single point with band energies, 2 runs (12 atoms, 4×4×4 k-mesh): 15 s (bands at 1 k-point) and 51 s (bands at 38 k-points) on 4 vCPUs (Intel Xeon).", "r²SCAN single point with band energies, 4 runs (12 atoms, 4×4×4 k-mesh): from 21 s (bands at 228 k-points) to 54 s (bands at 256 k-points) on 16 vCPUs (Intel Xeon), summing to 2.5 min.", "BoltzTraP2, band interpolation and Boltzmann transport (12 atoms, 7 bands, 486 irreducible k-points): 6 s on 4 vCPUs (Intel Xeon).", "Together these used 45 vCPU-minutes."]}}